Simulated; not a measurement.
{"formula": "Ag3AsO4", "space_group": "C2/c", "property": "phonon spectrum", "method": {"name": "harmonic phonons by finite displacements in r²SCAN", "program": "The DFT code for the forces and phonopy 4.13 for the interpolation, with our own scripts for the force constants and sums", "known_error": "In our tests of r²SCAN on insulators without moments, the highest optical frequency at Γ, without any longitudinal shift, was typically 1.3% from the measured one (91 crystals) and the entropy at 298 K 1.2% (62), with nine in ten within about 6 and 4%, but one soft polar mode was 30% too low."}, "notes": ["The force constants are from frozen waves at 6 distinct wavevectors, on a superlattice that is at least 9 Å across.", "The LO–TO splitting is from Born charges and ε∞ found by perturbation theory with r²SCAN.", "The optical frequencies at Γ are without the shift of the longitudinal modes.", "On a superlattice under 10 Å across the displacements may be off by 5% or more, since it has few of the long waves on which they rest.", "The sums over the modes are given whether or not the crystal survives to each temperature, and leave out anharmonicity and thermal expansion.", "An instability between the calculated wavevectors could be missed, as could a weak one to a uniform strain.", "The Debye temperature is that of a Debye spectrum with the same mean frequency, and can lie far from the usual one, which rests on the sound waves.", "The dispersion's lines are in the reciprocal axes of the conventional cell, and run from Γ up to the wave that doubles the primitive cell. A point with * is interpolated, which is least sure for the lowest branches, and can make a real mode imaginary. At ζ = 0 the longitudinal modes have their shift for that direction. On a superlattice under 10 Å across, a low mode with * can be off by half or more, as one was in our test of HfVGe.", "Wavevectors q are in the reciprocal axes of the conventional cell.", "The remaining notes are on the crystal's structure and ground state.", "r²SCAN puts Cu's and Ag's filled d levels too high, so such a compound's gap is typically 0.8 to 1.5 eV too narrow, and can close."], "structure": {"cell": {"a": 10.14, "b": 4.985, "c": 10.296, "beta": 115.47}, "sites": [["Ag", "4a", 0, 0, 0], ["Ag", "8f", 0.2348, 0.4473, 0.0924], ["As", "4e", 0, 0.5202, 0.25], ["O", "8f", 0.0897, 0.3252, 0.3973], ["O", "8f", 0.1214, 0.2841, 0.7195]], "relaxed_in": "r²SCAN", "starting_structure": "a guess, made by putting other elements into another crystal's structure, and relaxing or resizing it with learned potentials"}, "values": {"has_imaginary_modes": false, "highest_frequency_cm-1": 810, "optical_frequencies_at_gamma_cm-1": [37, 44, 51, 58, 61, 66, 69, 72, 79, 83, 93, 94, 99, 103, 114, 124, 135, 141, 176, 177, 189, 204, 221, 226, 228, 267, 286, 333, 334, 364, 366, 366, 396, 416, 425, 427, 464, 751, 754, 754, 756, 768, 775, 775, 803], "highest_longitudinal_frequency_at_gamma_cm-1": 810, "frequencies_at_zone_boundary_cm-1": {"q = (0, 0, 1/2)": [23, 23, 29, 29, 48, 48, 68, 68, 72, 72, 76, 76, 82, 82, 100, 100, 116, 116, 135, 135, 153, 153, 178, 178, 205, 205, 229, 229, 275, 275, 334, 334, 364, 364, 396, 396, 411, 411, 469, 469, 748, 748, 761, 761, 776, 776, 802, 802], "q = (1/2, 1/2, 1/2)": [32, 37, 46, 47, 53, 56, 60, 64, 64, 69, 70, 79, 83, 88, 99, 107, 115, 125, 144, 147, 150, 156, 174, 174, 190, 191, 228, 236, 257, 290, 326, 328, 363, 370, 377, 402, 429, 434, 436, 438, 756, 762, 763, 768, 772, 776, 780, 783], "q = (1/2, 1/2, 0)": [32, 39, 45, 46, 47, 51, 52, 60, 66, 68, 77, 78, 87, 88, 90, 99, 109, 120, 120, 154, 159, 164, 170, 182, 207, 215, 221, 229, 263, 263, 319, 335, 366, 368, 389, 402, 422, 425, 438, 443, 754, 759, 763, 768, 770, 775, 781, 787], "q = (1, 0, 0)": [38, 42, 43, 43, 47, 54, 56, 60, 67, 69, 69, 83, 89, 91, 97, 105, 111, 117, 127, 142, 151, 169, 176, 177, 202, 207, 214, 230, 260, 288, 333, 339, 360, 385, 396, 416, 418, 424, 426, 436, 738, 759, 763, 773, 773, 777, 782, 800], "q = (1, 0, 1/2)": [38, 38, 47, 47, 53, 53, 57, 57, 68, 68, 73, 73, 90, 90, 103, 103, 116, 116, 144, 144, 158, 158, 186, 186, 187, 187, 224, 224, 281, 281, 336, 336, 374, 374, 398, 398, 421, 421, 434, 434, 746, 746, 771, 771, 777, 777, 788, 788]}, "dispersion_cm-1": {"(ζ, 0, 0)": {"ζ = 0": [0, 0, 0, 37, 50, 51, 58, 61, 66, 70, 72, 79, 83, 93, 94, 99, 103, 114, 124, 141, 145, 176, 177, 193, 204, 221, 228, 228, 267, 286, 333, 334, 366, 366, 385, 395, 416, 425, 440, 464, 754, 754, 754, 756, 775, 775, 803, 803], "ζ = 1/2*": [28, 32, 38, 43, 45, 55, 58, 61, 67, 69, 73, 82, 87, 93, 101, 105, 112, 114, 119, 147, 148, 158, 177, 184, 189, 213, 226, 227, 276, 282, 333, 337, 359, 384, 394, 405, 407, 421, 437, 454, 742, 753, 764, 767, 774, 774, 792, 801], "ζ = 1": [38, 42, 43, 43, 47, 54, 56, 60, 67, 69, 69, 83, 89, 91, 97, 105, 111, 117, 127, 142, 151, 169, 176, 177, 202, 207, 214, 230, 260, 288, 333, 339, 360, 385, 396, 416, 418, 424, 426, 436, 738, 759, 763, 773, 773, 777, 782, 800]}, "(0, ζ, 0)": {"ζ = 0": [0, 0, 0, 38, 44, 51, 58, 61, 66, 69, 76, 79, 83, 93, 94, 99, 103, 117, 124, 135, 141, 176, 189, 192, 204, 221, 226, 228, 267, 286, 334, 339, 364, 366, 367, 395, 416, 427, 450, 464, 751, 754, 754, 768, 771, 775, 787, 803], "ζ = 1/2*": [29, 38, 39, 44, 47, 58, 61, 63, 65, 71, 72, 84, 86, 94, 95, 99, 107, 116, 131, 141, 152, 167, 175, 178, 191, 202, 225, 234, 257, 291, 318, 335, 366, 367, 377, 404, 423, 427, 440, 442, 753, 762, 763, 768, 769, 776, 783, 784], "ζ = 1": [38, 42, 43, 43, 47, 54, 56, 60, 67, 69, 69, 83, 89, 91, 97, 105, 111, 117, 127, 142, 151, 169, 176, 177, 202, 207, 214, 230, 260, 288, 333, 339, 360, 385, 396, 416, 418, 424, 426, 436, 738, 759, 763, 773, 773, 777, 782, 800]}, "(0, 0, ζ)": {"ζ = 0": [0, 0, 0, 37, 45, 51, 58, 61, 66, 71, 72, 79, 83, 93, 94, 99, 106, 114, 124, 138, 141, 176, 177, 196, 204, 221, 228, 228, 267, 286, 333, 334, 364, 366, 366, 395, 416, 425, 464, 472, 754, 754, 754, 756, 775, 775, 803, 804], "ζ = 1/4*": [12, 14, 34, 39, 40, 50, 51, 67, 69, 70, 72, 80, 82, 93, 99, 100, 108, 117, 123, 140, 141, 168, 178, 189, 201, 215, 228, 229, 270, 281, 333, 334, 364, 364, 379, 399, 411, 421, 466, 471, 750, 750, 759, 759, 776, 776, 802, 803], "ζ = 1/2": [23, 23, 29, 29, 48, 48, 68, 68, 72, 72, 76, 76, 82, 82, 100, 100, 116, 116, 135, 135, 153, 153, 178, 178, 205, 205, 229, 229, 275, 275, 334, 334, 364, 364, 396, 396, 411, 411, 469, 469, 748, 748, 761, 761, 776, 776, 802, 802]}}, "density_of_states": {"bin_width_cm-1": 50, "percent_of_modes": [10, 21, 11, 10, 7, 4, 4, 7, 9, 1, 0, 0, 0, 0, 1, 15, 0]}, "mean_frequency_cm-1": 285, "mean_frequency_by_element_cm-1": {"Ag": 94, "As": 307, "O": 423}, "debye_temperature_of_the_mean_frequency_K": 547, "widest_gap_cm-1": 266, "branch_groups": [{"branches": 28, "range_cm-1": [0, 236], "kinetic_energy_percent": {"Ag": 62, "O": 25, "As": 13}}, {"branches": 2, "range_cm-1": [256, 291], "kinetic_energy_percent": {"O": 70, "Ag": 18, "As": 13}}, {"branches": 2, "range_cm-1": [317, 339], "kinetic_energy_percent": {"O": 89}}, {"branches": 8, "range_cm-1": [357, 472], "kinetic_energy_percent": {"O": 87}}, {"branches": 8, "range_cm-1": [738, 810], "kinetic_energy_percent": {"O": 85, "As": 15}}], "zero_point_energy_meV_per_atom": 53.1, "vibrational_free_energy_meV_per_atom": {"50 K": 52, "100 K": 47, "200 K": 29, "298 K": 2, "600 K": -120, "1000 K": -337}, "vibrational_entropy_J_per_K_mol_atoms": {"50 K": 5.3, "100 K": 12.3, "200 K": 22.8, "298 K": 30.4, "600 K": 45.8, "1000 K": 58.1}, "isochoric_heat_capacity_J_per_K_mol_atoms": {"50 K": 7.6, "100 K": 12.5, "200 K": 17.7, "298 K": 20.4, "600 K": 23.4, "1000 K": 24.4}, "isochoric_specific_heat_at_298_K_J_per_g_K": 0.352, "mean_on_site_force_constant_N_per_m": {"Ag": 84, "As": 700, "O": 224}, "rms_displacement_along_one_axis_at_298_K_Å": {"Ag": 0.147, "As": 0.113, "O": 0.139}, "rms_displacement_along_one_axis_at_0_K_Å": {"Ag": 0.048, "As": 0.04, "O": 0.065}, "rms_displacement_by_axis_at_298_K_Å": {"Ag": {"a": 0.162, "b": 0.142, "c": 0.134}, "As": {"a": 0.114, "b": 0.123, "c": 0.105}, "O": {"a": 0.144, "b": 0.147, "c": 0.131}}}, "measured": ["Measured on Ag3AsO4 (P-43n): heat capacity 173.9 J/(mol K) (298 K).", "Measured on Ag3AsO4 (P-43n): heat capacity 21.733 J/(K·mol of atoms) (298.15 K).", "Measured on Ag3AsO4 (cubic, P-43n): standard entropy 276 J/(mol K) (298 K).", "Measured on Ag3AsO4 (P-43n): standard entropy 275.83 J/(mol K) (298.15 K).", "Measured on Ag3AsO4 (P-43n): standard entropy 275.83 J/(mol K), or 34.479 J/(K·mol of atoms) (298.15 K)."], "ground_state": {"method": "r²SCAN", "program": "dft", "energy_above_hull_meV_per_atom": 0, "magnetic_order": "none"}, "notes_on_the_results": {"notes": ["The zone's boundary is listed only where a wave doubles the cell. The softest mode there has 66% of its kinetic energy on Ag, 17% on As and 17% on O. O moves furthest."]}, "run_times": {"this_property": ["r²SCAN single point, 119 runs: from 23 s (16 atoms, 256 k-points) to 2.9 min (32 atoms, 128 k-points) on 16 vCPUs, summing to 2.2 h.", "r²SCAN DFPT permittivity and Born charges with their ground state (16 atoms, 192 k-points, further k-points of its own for the field's response): 2.6 min on 16 vCPUs (AMD EPYC).", "phonopy, phonon spectrum and thermal properties from given force constants (16 atoms): 7 s on 4 vCPUs (AMD EPYC).", "phonopy, phonon density of states from given force constants (16 atoms): 4 s on 4 vCPUs (AMD EPYC).", "phonopy, phonon dispersion from given force constants (16 atoms): 2 s on 4 vCPUs (AMD EPYC).", "Together these used 36 vCPU-hours."]}}